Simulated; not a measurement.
{"property": "segregation of a dopant, solute or vacancy to a planar fault", "host": "IrAl", "host_structure": "B2", "fault": "antiphase boundary on (1 1 0), with a shift of 1/2[1 -1 1]", "guest": "Fe on a site of Al", "series": ["Guests on sites of Al at the antiphase boundary on (1 1 0), with a shift of 1/2[1 -1 1] in B2 IrAl"], "definition": "A segregation energy is that of the cell with the guest at a site, less that with it at the reference, 11.7 Å from the fault's middle. A negative one means that the fault binds the guest. As the clean fault relaxed, its two sides moved 0.7 Å sideways from the ideal structure's.", "method": "r²SCAN, with plane waves and PAW, in a fixed periodic cell of 132 sites, in which the faults lie 23 Å apart and the guest 8.5 Å from its images. The learned potential PET-MAD, which knows no charge, relaxed 15 starts, with the guest or its neighbours pushed off each site. r²SCAN relaxed every atom, from each ideal site, keeping each start's symmetry. The plane waves faded out smoothly about a cutoff of 570 eV, with Gaussian smearing of 0.2 eV, and energies are taken to zero width. It was relaxed on 3×3×1 k-points, and its energy is on 9×8×2. The DFT code's search for lower electronic states ran on each final structure, on the coarser mesh, and included magnetic ones. PBEsol and RPBE repeated the main sites as single points on r²SCAN's structures, at 390 and 390 eV. The structures were scaled by 0.999 for PBEsol and 1.013 for RPBE, which brings the pure host to that functional's own volume. There is no spin–orbit coupling, and no vibration or temperature. Neighbours are listed out to 3.16 Å, or to 1.22 times the nearest one's distance if that is more.", "known_errors": "These segregation energies haven't been checked against measurements. Wider or longer cells, or denser k-meshes, moved the energies of ten substitutional solutes in nonmagnetic elemental metals by 0.005 eV (5%) on average, and at most by 0.02. Larger cells weren't tried in compounds. A search with three times the starts and no symmetry changed one of 13 cases drawn at random, none of them an interstitial, by over 0.01 eV. That was Ni in TiN, by 0.06, which can leave its site in several directions. A metal's expansion is an estimate, corrected by the finer mesh's stress and a guessed stiffness, and can differ by 0.05 Å from its relaxed structure's.", "segregation_energy_on_the_site_nearest_the_fault's_middle_eV": {"r2SCAN": 0.109, "PBEsol": 0.091, "RPBE": 0.123}, "agreement": "The methods agree on the sign. They span 0.032, or 30% of their mean size.", "lowest_site_near_the_fault": {"height_ang": 3.19, "segregation_energy_eV": {"r2SCAN": 0.036, "PBEsol": 0.005, "RPBE": 0.04}}, "sites": [{"height_ang": 1.06, "segregation_energy_eV": {"r2SCAN": 0.109, "PBEsol": 0.091, "RPBE": 0.123}, "r2SCAN": {"without_the_guest": {"neighbours_ang": "1 Ir at 2.554, 2 Ir at 2.563, 2 Ir at 2.625, 2 Ir at 2.670, 2 Al at 2.826, 1 Al at 2.950, 2 Al at 2.994, 1 Al at 3.061", "bader_charge_e": 2.23}, "neighbours_ang": "1 Ir at 2.553, 2 Ir at 2.563, 2 Ir at 2.618, 2 Ir at 2.694, 2 Al at 2.808, 1 Al at 2.955, 2 Al at 2.987, 1 Al at 3.076", "move_off_the_site_ang": 0.02, "bader_charge_e": 0.79, "moment_muB": 3.31, "segregation_on_the_coarser_mesh_eV": 0.107}}, {"height_ang": 3.19, "segregation_energy_eV": {"r2SCAN": 0.036, "PBEsol": 0.005, "RPBE": 0.04}, "r2SCAN": {"without_the_guest": {"neighbours_ang": "2 Ir at 2.535, 2 Ir at 2.590, 2 Ir at 2.597, 2 Ir at 2.641, 1 Al at 2.950, 2 Al at 2.994, 1 Al at 2.999, 1 Al at 3.018, 1 Al at 3.061", "bader_charge_e": 2.32}, "neighbours_ang": "2 Ir at 2.539, 4 Ir at 2.599, 2 Ir at 2.654, 1 Al at 2.939, 3 Al at 2.991, 1 Al at 3.018, 1 Al at 3.052", "move_off_the_site_ang": 0.01, "bader_charge_e": 0.85, "moment_muB": 3.26, "segregation_on_the_coarser_mesh_eV": 0.028}}, {"height_ang": 5.33, "segregation_energy_eV": {"r2SCAN": 0.103}, "r2SCAN": {"without_the_guest": {"neighbours_ang": "2 Ir at 2.547, 4 Ir at 2.593, 2 Ir at 2.616, 3 Al at 2.993, 1 Al at 2.999, 1 Al at 3.005, 1 Al at 3.018", "bader_charge_e": 2.33}, "neighbours_ang": "2 Ir at 2.564, 4 Ir at 2.601, 2 Ir at 2.623, 1 Al at 2.976, 3 Al at 2.989, 1 Al at 2.998, 1 Al at 3.020", "move_off_the_site_ang": 0.01, "bader_charge_e": 0.86, "moment_muB": 3.3, "segregation_on_the_coarser_mesh_eV": 0.098}}, {"height_ang": 9.57, "segregation_energy_eV": {"r2SCAN": 0.01}, "r2SCAN": {"without_the_guest": {"neighbours_ang": "2 Ir at 2.579, 6 Ir at 2.593, 4 Al at 2.994, 2 Al at 3.000", "bader_charge_e": 2.33}, "neighbours_ang": "2 Ir at 2.593, 6 Ir at 2.606, 4 Al at 2.985, 1 Al at 2.987, 1 Al at 2.993", "move_off_the_site_ang": 0.0, "bader_charge_e": 0.85, "moment_muB": 3.27, "segregation_on_the_coarser_mesh_eV": 0.014}}, {"height_ang": 11.69, "role": "the reference", "stands_at_eV": 0.0, "r2SCAN": {"without_the_guest": {"neighbours_ang": "4 Ir at 2.588, 4 Ir at 2.593, 4 Al at 2.993, 2 Al at 2.998", "bader_charge_e": 2.33}, "neighbours_ang": "6 Ir at 2.603, 2 Ir at 2.606, 4 Al at 2.985, 2 Al at 2.988", "move_off_the_site_ang": 0.0, "bader_charge_e": 0.84, "moment_muB": 3.27}}], "relaxation_volume_at_the_reference_from_the_cell's_pressure_r2SCAN_ang3": 0.2, "clean_fault_r2SCAN": {"energy_mJ_per_m2": 576, "expansion_along_the_normal_ang": 0.19, "volume_for_each_site_ang3": 13.52}, "perfect_crystal_r2SCAN": {"space_group": "Pm-3m (221)", "unstrained_cell_to_which_the_indices_refer": {"a_ang": 2.994, "b_ang": 2.994, "c_ang": 2.994, "alpha": 90.0, "beta": 90.0, "gamma": 90.0}, "bulk_modulus_at_fixed_shape_and_sites_GPa": 250}, "structures_r2SCAN": {"about": "The atoms are those nearest the guest, in Å from it, with z along the fault's normal.", "cell_ang": [[0.0, 8.467, 0.0], [-8.981, 0.0, 0.0], [-1.497, 0.723, 23.471]], "at_a_height_of_1.06_ang": ["Fe 0.000 0.000 0.000", "Ir -0.003 1.151 -2.279", "Ir -1.497 -2.076 0.112", "Ir 1.500 -2.077 0.112", "Ir 1.489 2.150 0.102", "Ir -1.490 2.152 0.101", "Ir -1.499 -0.081 2.236", "Ir 1.500 -0.081 2.236", "Al 1.494 -0.941 -2.182", "Al -1.499 -0.941 -2.182", "Al 0.000 2.025 2.152", "Al -2.986 0.005 0.028", "Al 2.987 0.005 0.027", "Al 0.001 -2.193 2.157", "Ir -0.002 -3.097 -2.266", "Ir 2.991 1.136 -2.267", "Ir -2.994 1.137 -2.267", "Al 2.991 2.035 2.153", "Al -2.991 2.035 2.152", "Al 1.501 3.297 -2.183", "Al -1.505 3.298 -2.183", "Al 0.001 4.234 0.022", "Al 0.000 -0.098 4.292", "Al -2.995 -2.200 2.157", "Al 2.996 -2.200 2.158", "Ir -0.002 -0.868 -4.391", "Al 1.499 1.251 -4.318", "Al -1.503 1.251 -4.318"], "at_the_reference": ["Fe 0.000 0.000 0.000", "Ir -1.505 -0.003 2.121", "Ir 1.505 0.003 -2.121", "Ir 1.505 -0.003 2.122", "Ir -1.505 0.003 -2.122", "Ir 1.505 2.126 0.000", "Ir -1.505 -2.126 0.000", "Ir 1.506 -2.126 0.001", "Ir -1.506 2.126 -0.001", "Al 0.000 -2.107 -2.112", "Al 0.000 2.107 2.112", "Al 2.986 0.000 0.000", "Al -2.986 0.000 0.000", "Al 0.000 -2.113 2.113", "Al 0.000 2.113 -2.113", "Al 0.000 4.234 0.000", "Al 2.994 2.115 2.120", "Al -2.994 -2.115 -2.120", "Al 2.994 -2.115 -2.120", "Al -2.994 2.115 2.120", "Al 2.994 -2.121 2.120", "Al 2.994 2.121 -2.120", "Al -2.994 -2.121 2.120", "Al -2.994 2.121 -2.120", "Al -0.001 -0.008 4.242", "Al 0.001 0.008 -4.242"]}, "run_times": ["r²SCAN relaxation of the perfect crystal, in the DFT code (2 atoms): 17 s on 8 vCPUs (AMD EPYC).", "a search of a boundary's structures on the learned potential PET-MAD (22 atoms): 32 s on 16 vCPUs (AMD EPYC).", "r²SCAN relaxation of a fault, with single points of it and of the perfect crystal, in the DFT code (22 atoms): 722 s on 16 vCPUs (AMD EPYC).", "a search of a guest's sites and forms on the learned potential PET-MAD (132 atoms): 43 s on 16 vCPUs (AMD EPYC).", "r²SCAN runs of the wide cell without a guest, in the DFT code, 2 runs (132 atoms): 739 to 1,190 s each on 16 vCPUs (Intel Xeon).", "r²SCAN relaxation and single point of a guest at one site, in the DFT code (132 atoms): 1,046 s on 32 vCPUs (AMD EPYC).", "r²SCAN relaxation and single point of a guest at one site, in the DFT code, 4 runs (132 atoms): 67 to 74 s each on one H100.", "PBEsol search for the perfect crystal's volume, in the DFT code (2 atoms): 5 s on 8 vCPUs (AMD EPYC).", "PBEsol single points on r²SCAN's structures, in the DFT code (132 atoms): 812 s on 16 vCPUs (Intel Xeon).", "PBEsol single points on r²SCAN's structures, in the DFT code, 2 runs (132 atoms): 36 to 43 s each on one H100.", "RPBE search for the perfect crystal's volume, in the DFT code (2 atoms): 6 s on 8 vCPUs (AMD EPYC).", "RPBE single points on r²SCAN's structures, in the DFT code (132 atoms): 1,626 s on 16 vCPUs (Intel Xeon).", "RPBE single points on r²SCAN's structures, in the DFT code, 2 runs (132 atoms): 35 to 36 s each on one H100."]}